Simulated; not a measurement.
{"formula": "FrSrAs", "space_group": "P4/nmm", "property": "effective masses", "method": {"name": "r²SCAN+rVV10 without spin–orbit coupling or phonons, as the bare bands' conductivity masses, averaged over each edge's carriers at 300 K", "program": "The DFT code and BoltzTraP2 26.3.1", "known_error": "In our tests against HSE06 with spin–orbit coupling, r²SCAN's mean masses were 8% off for the electrons of 12 semiconductors and 13% off for the holes of nine, which were mostly too light."}, "notes": ["A carrier's mass is the harmonic mean over directions.", "The distance to the next band is the least at one k-point, among the states within 0.1 eV of the edge.", "Spin–orbit coupling on its heavy atoms can change the masses markedly.", "Spin–orbit coupling splits a degenerate valence top, and can make the holes' density-of-states mass lighter.", "The remaining notes are on the crystal's structure and ground state.", "Nearly all the compounds of Fr from which the hull is built are copies of like elements' compounds, so a missing competing phase is likelier than usual.", "The gap in r²SCAN+rVV10 is typically 20 to 30% too narrow, by our tests."], "values": {"electron_mass_mₑ": 0.21, "electron_masses_by_direction_mₑ": {"in the ab plane": 0.2, "along c": 0.23}, "electron_density_of_states_mass_mₑ": 0.2, "effective_density_of_conduction_states_at_300_K_per_cm3": 2.3e+18, "conduction_bottom_at": "Γ", "distance_to_the_next_conduction_band_eV": 0.46, "hole_mass_mₑ": 1.0, "hole_masses_by_direction_mₑ": {"in the ab plane": 2.1, "along c": 0.49}, "hole_density_of_states_mass_mₑ": 2.7, "effective_density_of_valence_states_at_300_K_per_cm3": 1.1e+20, "valence_top_at": "M", "distance_to_the_next_valence_band_eV": 0.0}, "structure": {"origin_choice": 2, "cell": {"a": 5.442, "c": 8.36}, "sites": [["Fr", "2c", 0.25, 0.25, 0.3781], ["Sr", "2a", 0.75, 0.25, 0], ["As", "2c", 0.25, 0.25, 0.8169]], "relaxed_in": "r²SCAN+rVV10", "starting_structure": "a guess, made by putting other elements into another crystal's structure, with its cell estimated from like compounds, by learned potentials and a fit to DFT's volumes"}, "ground_state": {"method": "r²SCAN+rVV10", "program": "dft", "energy_above_hull_meV_per_atom": 0, "magnetic_order": "none"}, "notes_on_the_results": {"notes": ["Two bands meet at the valence top, to within 5 meV."]}, "run_times": {"this_property": ["r²SCAN+rVV10 single point with band energies, 2 runs (6 atoms, 36 k-points): 13 s (bands at 1 k-point) and 24 s (bands at 32 k-points) on 4 vCPUs (Intel Xeon).", "r²SCAN+rVV10 single point with band energies, 5 runs (6 atoms, 36 k-points): from 15 s (bands at 244 k-points) to 31 s (bands at 320 k-points) on 16 vCPUs (Intel Xeon), summing to 1.9 min.", "BoltzTraP2, band interpolation and Boltzmann transport (6 atoms, 5 bands, 560 irreducible k-points): 11 s on 4 vCPUs (AMD EPYC).", "Together these used 34 vCPU-minutes."]}}